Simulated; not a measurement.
{"series": "Wet etching by HF₂⁻, with 1 further water molecule: Si–H, with H or SiH₃ on the centre", "what_changes": "the number of SiH₃ groups on the centre", "about": "These values are gathered from the members' own records, and the series may have further members that aren't given here. A pair of members is compared in the methods that have both. The methods disagree on it if two put it in opposite orders, each by more than any stated margin, and it's otherwise too close to tell if one is within that margin. Signs are counted likewise. A percentage is null where the mean size is within the margin. Agreement between methods doesn't show that they're right.", "quantities": [{"quantity": "the free-energy barrier at 25 °C, in kJ/mol, as the largest rise from the separate reactants, their complex or an intermediate", "methods_and_checks": ["Each cluster is a free molecule, whose name gives the bond that breaks after a dash, or as atoms 1 and 2 of its SMILES, and one step's rate isn't a film's etch rate. The functionals' values are def2-TZVPD single points by PySCF 2.15.1, in SMD water unless another continuum is named, on B3LYP-D4's structures, which a learned potential proposed, and with B3LYP-D4's vibrations. Any CCSD(T) is Psi4 1.11's DLPNO, with MP2's correction to the basis limit and ωB97M-V's solvation. The separate reactants are the cluster alone, and the etchant with its waters, each at 1 mol/L but for water, which is pure. Every method's barrier is along the path whose top is the lowest found by ωB97M-V, though it may start from a minimum beside that path, and every method's highest free energy is on that same path, which needn't be the lowest by the other methods. These calculations missed their check against measurements. ωB97M-V's barriers are 13 kJ/mol (17%) off on average for molecules in water, and order 49 of 53 clearly different pairs rightly, but its differences are about as far off as the measured ones are large. Against films' etch rates it's 27 kJ/mol (30%) off for Si, Ge and their compounds, and 44 (54%) too low for metals' oxides. It orders only 24 of 35 clear pairs of films rightly, and wrongly makes nitride faster than silica in dilute HF, and Ge slower than Si in H₂O₂.", "The continuum alone hydrates a small ion too weakly, so with few waters the separate reactants lie too high, by tens of kJ/mol where there are none, and the levels above them are too low. The barrier can still be much higher, with so little water to carry a proton or hydrate the group that leaves."], "members": [{"member": "SiH(SiH₃)₂–H", "note": "Associative. Its record lists a doubt.", "ωB97M-V": 80.4, "PBE0-D3(BJ)": 83.3, "r²SCAN-D4": 73.2, "LC-ωPBE-D3(BJ)": 86.8, "CCSD(T)": 92.4, "ωB97M-V in C-PCM": 83.9}, {"member": "Si(SiH₃)₃–H", "note": "Associative. Its record lists a doubt.", "ωB97M-V": 89.4, "PBE0-D3(BJ)": 97.9, "r²SCAN-D4": 88.4, "LC-ωPBE-D3(BJ)": 97.1, "CCSD(T)": 102.3, "ωB97M-V in C-PCM": 93.8}], "agreement": {"margin": 4.0, "all methods": {"on_each_member's_sign": {"agree": 2, "disagree": 0}, "on_each_pair's_order": {"agree": 1, "disagree": 0}}, "PBE0-D3(BJ) against ωB97M-V": {"on_each_member's_sign": {"agree": 2, "disagree": 0}, "on_each_pair's_order": {"agree": 1, "disagree": 0}, "mean_difference": 5.7, "mean_absolute_difference_as_percent_of_the_mean_size": 6.7, "mean_absolute_difference_in_changes_between_members_as_percent_of_their_mean_size": 62.2}, "r²SCAN-D4 against ωB97M-V": {"on_each_member's_sign": {"agree": 2, "disagree": 0}, "on_each_pair's_order": {"agree": 1, "disagree": 0}, "mean_difference": -4.1, "mean_absolute_difference_as_percent_of_the_mean_size": 4.8, "mean_absolute_difference_in_changes_between_members_as_percent_of_their_mean_size": 68.9}, "LC-ωPBE-D3(BJ) against ωB97M-V": {"on_each_member's_sign": {"agree": 2, "disagree": 0}, "on_each_pair's_order": {"agree": 1, "disagree": 0}, "mean_difference": 7.05, "mean_absolute_difference_as_percent_of_the_mean_size": 8.3, "mean_absolute_difference_in_changes_between_members_as_percent_of_their_mean_size": 14.4}, "CCSD(T) against ωB97M-V": {"on_each_member's_sign": {"agree": 2, "disagree": 0}, "on_each_pair's_order": {"agree": 1, "disagree": 0}, "mean_difference": 12.4, "mean_absolute_difference_as_percent_of_the_mean_size": 14.7, "mean_absolute_difference_in_changes_between_members_as_percent_of_their_mean_size": 10.0}, "ωB97M-V in C-PCM against ωB97M-V": {"on_each_member's_sign": {"agree": 2, "disagree": 0}, "on_each_pair's_order": {"agree": 1, "disagree": 0}, "mean_difference": 3.95, "mean_absolute_difference_as_percent_of_the_mean_size": 4.7, "mean_absolute_difference_in_changes_between_members_as_percent_of_their_mean_size": 10.0}}}, {"quantity": "the path's highest free energy above the separate reactants at 25 °C, in kJ/mol", "methods_and_checks": ["Each cluster is a free molecule, whose name gives the bond that breaks after a dash, or as atoms 1 and 2 of its SMILES, and one step's rate isn't a film's etch rate. The functionals' values are def2-TZVPD single points by PySCF 2.15.1, in SMD water unless another continuum is named, on B3LYP-D4's structures, which a learned potential proposed, and with B3LYP-D4's vibrations. Any CCSD(T) is Psi4 1.11's DLPNO, with MP2's correction to the basis limit and ωB97M-V's solvation. The separate reactants are the cluster alone, and the etchant with its waters, each at 1 mol/L but for water, which is pure. Every method's barrier is along the path whose top is the lowest found by ωB97M-V, though it may start from a minimum beside that path, and every method's highest free energy is on that same path, which needn't be the lowest by the other methods. These calculations missed their check against measurements. ωB97M-V's barriers are 13 kJ/mol (17%) off on average for molecules in water, and order 49 of 53 clearly different pairs rightly, but its differences are about as far off as the measured ones are large. Against films' etch rates it's 27 kJ/mol (30%) off for Si, Ge and their compounds, and 44 (54%) too low for metals' oxides. It orders only 24 of 35 clear pairs of films rightly, and wrongly makes nitride faster than silica in dilute HF, and Ge slower than Si in H₂O₂.", "The continuum alone hydrates a small ion too weakly, so with few waters the separate reactants lie too high, by tens of kJ/mol where there are none, and the levels above them are too low. The barrier can still be much higher, with so little water to carry a proton or hydrate the group that leaves."], "members": [{"member": "SiH(SiH₃)₂–H", "ωB97M-V": 80.4, "PBE0-D3(BJ)": 83.3, "r²SCAN-D4": 73.2, "LC-ωPBE-D3(BJ)": 86.8, "CCSD(T)": 92.4, "ωB97M-V in C-PCM": 83.9}, {"member": "Si(SiH₃)₃–H", "ωB97M-V": 89.4, "PBE0-D3(BJ)": 97.9, "r²SCAN-D4": 88.4, "LC-ωPBE-D3(BJ)": 97.1, "CCSD(T)": 102.3, "ωB97M-V in C-PCM": 93.8}], "agreement": {"margin": 4.0, "all methods": {"on_each_member's_sign": {"agree": 2, "disagree": 0}, "on_each_pair's_order": {"agree": 1, "disagree": 0}}, "PBE0-D3(BJ) against ωB97M-V": {"on_each_member's_sign": {"agree": 2, "disagree": 0}, "on_each_pair's_order": {"agree": 1, "disagree": 0}, "mean_difference": 5.7, "mean_absolute_difference_as_percent_of_the_mean_size": 6.7, "mean_absolute_difference_in_changes_between_members_as_percent_of_their_mean_size": 62.2}, "r²SCAN-D4 against ωB97M-V": {"on_each_member's_sign": {"agree": 2, "disagree": 0}, "on_each_pair's_order": {"agree": 1, "disagree": 0}, "mean_difference": -4.1, "mean_absolute_difference_as_percent_of_the_mean_size": 4.8, "mean_absolute_difference_in_changes_between_members_as_percent_of_their_mean_size": 68.9}, "LC-ωPBE-D3(BJ) against ωB97M-V": {"on_each_member's_sign": {"agree": 2, "disagree": 0}, "on_each_pair's_order": {"agree": 1, "disagree": 0}, "mean_difference": 7.05, "mean_absolute_difference_as_percent_of_the_mean_size": 8.3, "mean_absolute_difference_in_changes_between_members_as_percent_of_their_mean_size": 14.4}, "CCSD(T) against ωB97M-V": {"on_each_member's_sign": {"agree": 2, "disagree": 0}, "on_each_pair's_order": {"agree": 1, "disagree": 0}, "mean_difference": 12.4, "mean_absolute_difference_as_percent_of_the_mean_size": 14.7, "mean_absolute_difference_in_changes_between_members_as_percent_of_their_mean_size": 10.0}, "ωB97M-V in C-PCM against ωB97M-V": {"on_each_member's_sign": {"agree": 2, "disagree": 0}, "on_each_pair's_order": {"agree": 1, "disagree": 0}, "mean_difference": 3.95, "mean_absolute_difference_as_percent_of_the_mean_size": 4.7, "mean_absolute_difference_in_changes_between_members_as_percent_of_their_mean_size": 10.0}}}]}